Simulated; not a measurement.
{"reaction": "MoCl5 + Si2Cl6 → Mo(SiCl3)Cl4 + SiCl4", "what": "Silylation in the gas: Cl on Mo changes places with SiCl3 on the Si of Si2Cl6.", "about": "One reaction of two uncharged molecules in the gas. The first is a precursor for atomic layer or chemical vapour deposition, a fragment of one or the product of its earlier exchanges, and the other a co-reactant, etchant, by-product or radical that it may meet. Such reactions run where doses overlap, and are only analogues of those on a surface. The reaction was listed by rule, so the same pair may react faster in another way, and its molecules may never have been made. Each is taken as a monomer, though some, such as BH3 and many of Al's, dimerise. Formulas show which atoms are joined, and no multiple bonds.", "method": {"program": "PySCF 2.15.1, in Gaussian basis sets with density fitting. Elements beyond Kr have scalar-relativistic core potentials, and lighter ones no relativity.", "search": "The learned potential OrbMol-v2 searched each molecule's shapes, conformers and spins. It sought the path from random guesses with the bonds half made, and by drawing the free molecules together, and followed each saddle down on both sides. Isomers of one complex are taken to interconvert freely.", "structures": "The lowest few forms of each molecule and the lowest path's saddles were relaxed in ωB97X-D3(BJ), in def2-TZVP with def2-SVP on C and H. So were that path's intermediates, and the reactants' complex and the deepest one where the potential binds them by over 34 kJ/mol, in one whole spin. That functional also gave the harmonic vibrations (by finite differences), the dipoles, the Mayer bond orders and the Hirshfeld charges, whose free atoms are spherical, spin-restricted Hartree–Fock ones.", "energies": "Single points on those structures in def2-TZVPD, with no counterpoise correction. ωB97M-V is the main method, and each molecule has the spin that is lowest in it. Open shells are unrestricted, and so is a singlet saddle, pair's complex or molecule with a partly filled d shell, where ωB97X-D3(BJ) finds that lower. Those states were tested for stability only in that functional, from which the others start. The d⁰ molecules of Cr, Ru and Os were tested too, unless a doubt says otherwise, but are taken as open shells only where all four functionals prefer that by 8 kJ/mol or more, since exact exchange favours it. Other singlet molecules are restricted and untested. r²SCAN has no exact exchange, and usually puts barriers too low. Spin–orbit coupling is left out, but for the levels of free O, OH and halogen atoms, which are from separate first-order PBE0 runs in our DFT code.", "CCSD(T)": "On restricted Hartree–Fock orbitals with a frozen core, in def2-TZVPP, plus MP2's change on going to def2-QZVPP. It isn't extrapolated to a complete basis. Transition metals' outer s and p shells, and the d shells of Ga to Br and In to I, are correlated in these valence bases with no counterpoise correction, which overbinds their saddles and complexes (by up to 26 kJ/mol, or 39%, in a few tests in MP2).", "thermal_terms": "Ideal gases at 1 bar, of rigid rotors with unscaled harmonic vibrations, each in one conformer. The entropy of modes under about 100 cm⁻¹ is damped by Grimme's formula. All the methods share these terms."}, "known_errors": ["Against measurements on small molecules, ωB97M-V missed three of our five marks. Its reaction enthalpies are off by 7 kJ/mol on average (8%) in 27 cases with no transition metal, which passed, and by 20 (24%) in 14 with one, which missed. Its 16 rates of abstraction are off threefold on average, which passed. Its 12 other rates are off twentyfold, and their changes between like cases by 106%, which missed. The worst are its only two of transition metals: Ti(NMe2)4 with NH3 is ten million times too slow, for no known reason, and Fe(CO)4 with H2, which changes spin, 20,000 times too fast. Its 20 activation energies are off by 7 kJ/mol (42%), which missed. In that order CCSD(T), which lacks that Ti case, is off by 6%, 16%, elevenfold, eightfold and 21%. Four more cases have no calculated rate. Nearly all the rates are of silanes and germanes, and none is of Mo, W, Ru, Rh or Ir, nor of an exchange between centres, a silylation, an addition to an oxo or a transfer of O.", "In 47 random cases with a rate, most of them small, a separate search from other random starts gave one over ten times higher in 1 (2%), by 300,000 times, and over ten times lower in 2.", "DFT refines only the potential's lowest saddle for a stage, unless that fails. "], "molecules": {"MoCl5": {"spin": "doublet", "reacting_bonds": ["Mo–Cl 2.28 Å, order 1.13"], "charges_e": ["Mo +0.65"], "dipole_D": 1.23, "symmetry_number": 2}, "Si2Cl6": {"spin": "singlet", "reacting_bonds": ["Si–Si 2.31 Å, order 0.90"], "charges_e": ["Si +0.24"], "dipole_D": 0.0, "symmetry_number": 6}, "Mo(SiCl3)Cl4": {"spin": "doublet", "reacting_bonds": ["Mo–Si 2.50 Å, order 0.90"], "charges_e": ["Mo +0.51"], "dipole_D": 1.46, "symmetry_number": 1}, "SiCl4": {"spin": "singlet", "reacting_bonds": ["Si–Cl 2.02 Å, order 1.25"], "charges_e": ["Si +0.34"], "dipole_D": 0.01, "symmetry_number": 12}}, "reaction_enthalpy_at_298_K_kJ_mol": {"ωB97M-V": -58.0, "PW6B95-D3(BJ)": -48.3, "PBE0-D3(BJ)": -38.9, "r²SCAN-D4": -27.1, "CCSD(T)": -46.9, "range": "30.9 kJ/mol, 70% of their mean size", "signs": "agree"}, "of_which_zero_point_kJ_mol": 1.0, "reaction_entropy_at_298_K_J_mol_K": -13.7, "ωB97M-V_reaction_free_energy_at_1_bar_kJ_mol": {"100 °C": -53.3, "200 °C": -52.7, "300 °C": -52.2, "400 °C": -51.9}, "paths": [{"whole_spin": "doublet", "tries": 240, "path": "The lowest found, which DFT didn't confirm whole, so it has no rate. A lower one may exist.", "stages": [{"no_saddle_in_DFT": "The potential has one between the reactants' complex and the products' complex. Its run crashed, or ran out of time or memory."}]}], "notes_on_the_results": {"doubts": ["In the product an atom bridges the metal and a Si (Si–Cl 2.07 Å, order 1.05), which its formula doesn't show."]}, "run_times": ["search over shapes, conformers and spins, with the learned potential OrbMol-v2, 4 runs (5 to 9 atoms): 10 to 39 s each on 4 vCPUs (AMD EPYC, Intel Xeon).", "ωB97X-D3(BJ) relaxations and vibrations, and single points in four functionals, in PySCF, 2 runs (6 to 9 atoms): 1,621 to 3,072 s each on 16 vCPUs (AMD EPYC).", "ωB97X-D3(BJ) relaxations and vibrations, and single points in four functionals, in PySCF, 2 runs (5 to 8 atoms): 105 to 576 s each on 8 vCPUs (AMD EPYC).", "search for a reaction's path, with the learned potential OrbMol-v2, 2 runs (14 atoms): 317 to 390 s each on 16 vCPUs (Intel Xeon).", "a saddle search in PySCF, with no result as it passed its time limit: 60,004 s on 32 vCPUs (AMD EPYC).", "a saddle search in PySCF, with no result as it passed its time limit: 60,004 s on 60 vCPUs (Intel Xeon).", "CCSD(T) in a triple-zeta basis, and MP2 in that and a quadruple-zeta one, in PySCF, 2 runs (6 to 8 atoms): 1,452 to 2,445 s each on 16 vCPUs (AMD EPYC).", "CCSD(T) in a triple-zeta basis, and MP2 in that and a quadruple-zeta one, in PySCF (9 atoms): 19,896 s on 32 vCPUs (AMD EPYC).", "CCSD(T) in a triple-zeta basis, and MP2 in that and a quadruple-zeta one, in PySCF (5 atoms): 164 s on 8 vCPUs (AMD EPYC)."]}